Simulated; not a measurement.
{"material": "P3₁21 IrGe₄(10-10) on Pnma SrH₂(001)", "family": "metals on semiconductors and insulators", "design": {"substrate": "SrH2", "film": "IrGe4", "fit": 1}, "method": "One abrupt interface between two stoichiometric slabs in vacuum, at 0 K, with the film strained to the substrate. Indices are on the axes of each space group's standard setting. Each crystal was relaxed beforehand in r²SCAN+rVV10 in VASP. The learned potential PET-MAD ranked its faces and endings, and with D3 chose the arrangement, and but for magnetic metals and some other magnets set the film's thinning and inner displacements and each slab's far face, which DFT holds as they are. r²SCAN+rVV10 in our DFT code (PAW, 480 eV, dipole correction) relaxed up to 6 Å on each side of the interface, and the same atoms of each slab alone, for up to three pairs of endings. The values are those of the pair with the highest work of separation less the cost of its two cuts, which is the potential's less what the bare slabs gain in DFT. Band edges are those of the unstrained bulk crystals in HSE06, plus any spin–orbit shift from r²SCAN in VASP, lined up by the atoms' potentials in each slab's middle, and followed to the interface along any field there.", "check_against_measurements": {"summary": "The barriers were compared with published measurements on 249 pairs, whatever face was measured and with a pair's two barriers related by its measured gap, and were 0.45 eV off for electrons and 0.53 for holes (root mean square), with the largest misses on wide gaps. Their differences between two substrates under one metal beat predicting none, though for electrons only narrowly without the gaps of over 5 eV, but those between two metals on one substrate didn't: they were 0.44 eV off against 0.38, though 70% of those measured at 0.2 eV or more had the right sign. The works were compared with those of 62 pairs, mostly from liquid drops on ceramics or glass and then raised by 28% (the median by which the solid metals' calculated surface energies exceed their liquids' measured surface tensions), and were 0.76 J/m² too high on average, most of all on nitrides, SiC and diamond, and their differences were worse than predicting none (1.04 against 0.54 J/m²). The dipole is unchecked. Where two metals' barriers were calculated to differ by 0.65 eV or more, the measured difference was typically a third of that, so a ranking of metals is the calculation's, and may not hold in real contacts. The 25 electron barriers that were calculated at 0.6 eV or less, with 1.5 eV or more for holes, were 0.5 eV too low on average. About a fifth of the library was added after this comparison: most of its magnets, ordered alloys and semimetals, every crystal of over 24 atoms, and those with Pr, Nd or a noble gas. Eleven electron barriers with those metals, seven of them Cr's, were then 0.77 eV off, or 0.43 without Cr on BN, which was 2.2 eV too low. Three more were stopped unfinished.", "properties": {"electron barrier": {"bar": "missed, with an error in a change of substrate of 0.63 eV, against a bar of 0.40 and 1.31 for predicting no change", "least_change_taken_as_resolved": "0.65 eV"}, "hole barrier": {"bar": "missed, with an error in a change of substrate of 0.80 eV, against a bar of 0.40 and 1.71 for predicting no change", "least_change_taken_as_resolved": "0.8 eV"}}, "failed": {"a barrier's change between two metals on one substrate": "an error of 0.44 eV, against a bar of 0.40 and 0.38 for predicting no change", "work of separation": "an error in a change of 1.04 J/m², against a bar of 0.45 and 0.54 for predicting no change"}}, "known_limit": "Against measurements of liquid metals on crystals with a gap, this method's works of separation did worse than predicting no change. They are those of ideal, clean faces, and can be many times the measured ones, above all on diamond, SiC and nitrides.", "warnings": ["Nothing tests how far the two crystals would react in time, or whether this interface could be grown. Other faces, endings or oxygen contents can give very different values."], "substrate": {"formula": "SrH2", "space_group": "Pnma", "lattice_lengths_A": [6.319, 3.831, 7.287], "face": "(001)", "cells_in_the_ending": 1, "outer_planes_before_relaxing": "H, Sr at 0.5 Å, H at 0.8 Å, H at 1.8 Å", "on_the_relaxed_bare_face": "each element's outermost atom lies at a depth of 0.0 Å for H and 0.4 Å for Sr", "hse06_gap_eV": 4.21, "r2scan_rvv10_gap_without_spin_orbit_coupling_eV": 3.66, "spin_orbit_coupling_included": true, "bare_ionisation_energy_eV": 5.0, "bare_electron_affinity_eV": 0.78}, "film": {"formula": "IrGe4", "space_group": "P3_121", "lattice_lengths_A": [6.206, 6.206, 7.779], "face": "(10-10)", "cells_in_the_ending": 1, "outer_planes_before_relaxing": "IrGe, Ge at 0.7 Å, Ge₂ at 1.3 Å, Ge at 1.9 Å (the cut goes through a plane of IrGe₂, and leaves it partly filled, with IrGe)", "on_the_relaxed_bare_face": "each element's outermost atom lies at a depth of 0.0 Å for Ge and 0.3 Å for Ir", "note": "The lattice lengths are the unstrained crystal's, and the bare levels the strained film's.", "bare_work_function_eV": 4.62}, "fit": "1 cell of IrGe₄(10-10) on 2 of SrH₂(001), with [1-210] along [100], in 48.4 Å² and 105 atoms; the film is strained by +1.8% and −1.5% in the plane and −0.2% along its normal", "values": {"electron_barrier_eV": 1.45, "hole_barrier_eV": 2.76, "work_of_separation_J_per_m2": 1.54, "shortest_distance_across_A": 1.64, "interface_dipole_eV": 2.39}, "standard_errors": {}, "definitions": {"electron_barrier_eV": "The substrate's conduction edge less the Fermi level.", "hole_barrier_eV": "The Fermi level less the substrate's valence edge.", "work_of_separation_J_per_m2": "The energy to part the interface into two relaxed slabs, with the film still strained.", "shortest_distance_across_A": "The shortest distance between an atom of the substrate and one of the film.", "interface_dipole_eV": "How far joining raises the film's levels against the substrate's, from where a common vacuum level puts them."}, "search": ["the learned potential PET-MAD, with D3's dispersion, relaxed 48 placings of 3 pairs of endings, and has a work of separation of 1.45 J/m² for this one", "SrH₂ ends, before relaxing and in one cell of its face, in H, Sr at 0.5 Å, H at 0.8 Å, H at 1.8 Å", "IrGe₄ ends, before relaxing and in one cell of its face, in IrGe, Ge at 0.7 Å, Ge₂ at 1.3 Å, Ge at 1.9 Å (the cut goes through a plane of IrGe₂, and leaves it partly filled, with IrGe)", "IrGe₄ is chiral, and the search may have laid it in either hand"], "other_endings": ["in the same DFT with IrGe₄ ending in Ge, Ge at 0.7 Å, IrGe at 1.2 Å, Ge at 1.6 Å (the cut goes through a plane of Ge₂, and leaves it partly filled, with Ge), which ranks 0.48 J/m² behind: electron barrier 1.84 eV, hole barrier 2.37 eV, dipole +1.93 eV and work of separation 1.04 J/m², with a bare work function of 4.56 eV for IrGe₄ and Ge–H nearest across (its joined cell's furthest atom, of H, moved 0.68 Å)", "in the same DFT with IrGe₄ ending in Ge, Ge at 0.8 Å, IrGe₂ at 1.2 Å, Ge at 1.6 Å (the cut goes through a plane of Ge₂, and leaves it partly filled, with Ge), which ranks 0.51 J/m² behind: electron barrier 1.92 eV, hole barrier 2.29 eV, dipole +1.70 eV and work of separation 1.03 J/m², with a bare work function of 4.40 eV for IrGe₄ and Ge–H nearest across (its joined cell's furthest atom, of Ge, moved 0.98 Å; less sure, for a rearranged bare slab)"], "bonding": "shortest distance across 1.64 Å (Ge–H, the film's atom first); contacts within 1.17 times their covalent radii and 0.7 Å of both atoms' shortest: Ge–H 4.1 per nm² at 1.64–1.72 Å, Ir–H 2.1 per nm² at 1.70 Å, Ge–Sr 10.3 per nm² at 3.03–3.65 Å, Ir–Sr 2.1 per nm² at 3.62 Å", "structure": {"cell_A": [[0.0, 6.319, 0.0], [-7.663, 0.0, 0.0], [0.0, 0.0, 48.0]], "symbols": "H Sr H H Sr H H Sr H H Sr H H Sr H H Sr H H Sr H H Sr H H Sr H H Sr H H Sr H H Sr H H Sr H H Sr H H Sr H H Sr H H Sr H H Sr H H Sr H H Sr H Ge Ge Ir Ge Ge Ge Ge Ge Ir Ge Ge Ge Ge Ir Ge Ge Ge Ir Ge Ge Ge Ge Ge Ir Ge Ge Ge Ge Ir Ge Ge Ge Ir Ge Ge Ge Ge Ge Ir Ge Ge Ge Ge Ir Ge", "substrate_atoms": 60, "positions_from_the_learned_potential_A": [[-2.87, 6.11, 7.38], [-0.96, 4.75, 7.77], [-0.96, 2.34, 7.83], [-2.87, 4.01, 9.01], [-2.87, 1.61, 9.17], [-0.96, 6.15, 9.79], [-0.96, 3.0, 10.8], [-2.87, 4.8, 11.27], [-2.87, 0.93, 11.54], [-0.96, 5.4, 12.57], [-0.96, 1.51, 12.87], [-2.87, 3.33, 13.35], [-2.87, 0.17, 14.39], [-0.96, 4.67, 14.87], [-0.96, 2.24, 15.17], [-2.87, 4.08, 16.21], [-2.87, 1.65, 16.51], [-0.96, 6.15, 16.99], [-0.96, 2.99, 18.04], [-2.87, 4.81, 18.51], [-2.87, 0.92, 18.82], [-0.95, 5.38, 19.84], [-0.98, 1.51, 20.14], [-2.91, 3.38, 20.64], [-2.9, 0.07, 21.5], [-1.01, 4.73, 22.17], [-1.02, 2.4, 22.43], [-3.13, 4.18, 23.81], [-2.75, 1.62, 23.94], [-1.02, 0.16, 23.62], [-6.7, 6.11, 7.38], [-4.79, 4.75, 7.77], [-4.79, 2.34, 7.83], [-6.71, 4.01, 9.01], [-6.7, 1.61, 9.17], [-4.79, 6.15, 9.79], [-4.79, 3.0, 10.8], [-6.7, 4.8, 11.27], [-6.7, 0.93, 11.54], [-4.79, 5.4, 12.57], [-4.79, 1.51, 12.87], [-6.7, 3.33, 13.35], [-6.7, 0.17, 14.39], [-4.79, 4.67, 14.87], [-4.79, 2.24, 15.17], [-6.7, 4.08, 16.21], [-6.7, 1.65, 16.51], [-4.79, 6.15, 16.99], [-4.79, 2.99, 18.04], [-6.7, 4.81, 18.51], [-6.7, 0.92, 18.82], [-4.8, 5.38, 19.77], [-4.77, 1.46, 20.11], [-6.68, 3.31, 20.7], [-6.65, 0.06, 21.51], [-4.8, 4.58, 22.0], [-4.7, 2.19, 22.43], [-6.66, 4.23, 23.68], [-6.75, 1.47, 23.55], [-4.25, 6.19, 23.78], [-1.52, 4.36, 40.62], [-2.58, 0.7, 40.27], [-3.6, 4.74, 39.47], [-7.53, 0.33, 39.95], [-7.56, 2.83, 39.49], [-5.08, 0.4, 39.27], [-5.7, 4.13, 38.37], [-3.4, 2.47, 38.45], [-1.19, 1.34, 37.88], [-2.36, 5.5, 37.58], [-6.67, 0.35, 37.14], [-0.81, 3.61, 36.9], [-5.01, 2.16, 36.4], [-6.29, 4.42, 35.94], [-4.09, 5.65, 35.68], [-1.53, 1.13, 35.43], [-2.47, 3.69, 34.68], [-3.75, 1.45, 34.29], [-7.55, 2.93, 34.28], [-7.57, 5.85, 34.28], [-5.03, 3.69, 33.87], [-5.93, 1.09, 33.11], [-3.36, 5.68, 32.88], [-1.19, 4.44, 32.58], [-2.45, 2.24, 32.23], [-6.67, 3.56, 31.69], [-0.82, 0.4, 31.51], [-5.03, 5.39, 30.98], [-6.29, 1.28, 30.62], [-4.11, 2.48, 30.3], [-1.55, 4.26, 30.1], [-2.52, 0.52, 29.38], [-3.73, 4.63, 28.91], [-7.59, 6.06, 28.97], [-7.61, 2.68, 28.94], [-5.07, 0.52, 28.45], [-5.93, 4.15, 27.82], [-3.24, 2.58, 27.54], [-1.2, 1.21, 27.34], [-2.33, 5.33, 26.8], [-6.84, 0.14, 26.37], [-0.8, 3.38, 26.12], [-5.14, 2.14, 26.01], [-6.3, 4.25, 25.35], [-4.05, 5.05, 25.0]], "relaxed_positions_A": [[-2.87, 6.11, 7.38], [-0.96, 4.75, 7.77], [-0.96, 2.34, 7.83], [-2.87, 4.01, 9.01], [-2.87, 1.61, 9.17], [-0.96, 6.15, 9.79], [-0.96, 3.0, 10.8], [-2.87, 4.8, 11.27], [-2.87, 0.93, 11.54], [-0.96, 5.4, 12.57], [-0.96, 1.51, 12.87], [-2.87, 3.33, 13.35], [-2.87, 0.17, 14.39], [-0.96, 4.67, 14.87], [-0.96, 2.24, 15.17], [-2.87, 4.08, 16.21], [-2.87, 1.65, 16.51], [-0.96, 6.15, 16.99], [-0.96, 2.99, 18.04], [-2.87, 4.81, 18.51], [-2.87, 0.92, 18.82], [-0.94, 5.38, 19.85], [-0.99, 1.5, 20.18], [-2.91, 3.35, 20.63], [-2.92, 0.05, 21.49], [-0.98, 4.73, 22.18], [-1.03, 2.41, 22.48], [-3.13, 4.17, 23.82], [-2.73, 1.63, 24.03], [-1.04, 0.17, 23.58], [-6.7, 6.11, 7.38], [-4.79, 4.75, 7.77], [-4.79, 2.34, 7.83], [-6.71, 4.01, 9.01], [-6.7, 1.61, 9.17], [-4.79, 6.15, 9.79], [-4.79, 3.0, 10.8], [-6.7, 4.8, 11.27], [-6.7, 0.93, 11.54], [-4.79, 5.4, 12.57], [-4.79, 1.51, 12.87], [-6.7, 3.33, 13.35], [-6.7, 0.17, 14.39], [-4.79, 4.67, 14.87], [-4.79, 2.24, 15.17], [-6.7, 4.08, 16.21], [-6.7, 1.65, 16.51], [-4.79, 6.15, 16.99], [-4.79, 2.99, 18.04], [-6.7, 4.81, 18.51], [-6.7, 0.92, 18.82], [-4.8, 5.37, 19.78], [-4.76, 1.46, 20.14], [-6.68, 3.29, 20.72], [-6.63, 0.05, 21.53], [-4.8, 4.57, 22.0], [-4.68, 2.17, 22.48], [-6.63, 4.05, 23.67], [-6.75, 1.45, 23.59], [-4.19, 6.16, 23.82], [-1.53, 4.43, 40.64], [-2.59, 0.77, 40.29], [-3.61, 4.81, 39.48], [-7.54, 0.4, 39.97], [-7.57, 2.9, 39.51], [-5.08, 0.46, 39.28], [-5.71, 4.2, 38.39], [-3.41, 2.53, 38.47], [-1.19, 1.4, 37.9], [-2.37, 5.57, 37.59], [-6.68, 0.41, 37.15], [-0.82, 3.67, 36.91], [-5.02, 2.22, 36.42], [-6.3, 4.49, 35.96], [-4.1, 5.72, 35.69], [-1.54, 1.2, 35.44], [-2.48, 3.75, 34.7], [-3.75, 1.52, 34.3], [-7.56, 3.0, 34.3], [-7.58, 5.91, 34.3], [-5.04, 3.75, 33.88], [-5.94, 1.15, 33.13], [-3.37, 5.74, 32.9], [-1.19, 4.5, 32.6], [-2.46, 2.3, 32.24], [-6.68, 3.62, 31.7], [-0.83, 0.47, 31.52], [-5.04, 5.46, 30.99], [-6.3, 1.34, 30.63], [-4.11, 2.58, 30.35], [-1.53, 4.3, 30.1], [-2.52, 0.59, 29.38], [-3.72, 4.68, 28.9], [-7.62, 6.13, 28.97], [-7.6, 2.72, 28.96], [-5.09, 0.55, 28.48], [-5.91, 4.15, 27.8], [-3.25, 2.6, 27.6], [-1.2, 1.26, 27.28], [-2.34, 5.36, 26.82], [-6.88, 0.09, 26.31], [-0.77, 3.41, 26.17], [-5.14, 2.11, 26.07], [-6.31, 4.23, 25.32], [-4.04, 5.03, 25.0]], "largest_force_eV_per_A": 0.036}, "run_times": ["structure search with the learned potential PET-MAD and D3 (105 atoms): 250 s on 16 vCPUs (AMD EPYC).", "r²SCAN+rVV10 potentials and edges of a bulk crystal in our DFT code (12 atoms): 6 s on 16 vCPUs (Intel Xeon).", "HSE06 band edges of a bulk crystal in our DFT code (12 atoms): 5 s on 16 vCPUs (AMD EPYC).", "r²SCAN+rVV10 relaxation of a slab in our DFT code, 7 runs (45 to 105 atoms): 30 to 394 s each on 16 vCPUs (AMD EPYC, Intel Xeon).", "r²SCAN+rVV10 single point of a slab in our DFT code, 7 runs (45 to 105 atoms): 42 to 209 s each on 16 vCPUs (AMD EPYC, Intel Xeon)."]}